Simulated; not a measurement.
{"material": "P4/mmm FePt(101) on P-3m1 SrMg₂As₂(10-11)", "family": "metals on semiconductors and insulators", "design": {"substrate": "SrMg2As2", "film": "FePt", "fit": 1}, "method": "One abrupt interface between two stoichiometric slabs in vacuum, at 0 K, with the film strained to the substrate. Indices are on the axes of each space group's standard setting. Each crystal was relaxed beforehand in r²SCAN+rVV10 in VASP. The learned potential PET-MAD ranked its faces and endings, and with D3 chose the arrangement, and but for magnetic metals and some other magnets set the film's thinning and inner displacements and each slab's far face, which DFT holds as they are. r²SCAN+rVV10 in our DFT code (PAW, 480 eV, dipole correction) relaxed up to 6 Å on each side of the interface, and the same atoms of each slab alone, for up to three pairs of endings. The values are those of the pair with the highest work of separation less the cost of its two cuts, which is the potential's less what the bare slabs gain in DFT. Band edges are those of the unstrained bulk crystals in HSE06, plus any spin–orbit shift from r²SCAN in VASP, lined up by the atoms' potentials in each slab's middle, and followed to the interface along any field there.", "check_against_measurements": {"summary": "The barriers were compared with published measurements on 249 pairs, whatever face was measured and with a pair's two barriers related by its measured gap, and were 0.45 eV off for electrons and 0.53 for holes (root mean square), with the largest misses on wide gaps. Their differences between two substrates under one metal beat predicting none, though for electrons only narrowly without the gaps of over 5 eV, but those between two metals on one substrate didn't: they were 0.44 eV off against 0.38, though 70% of those measured at 0.2 eV or more had the right sign. The works were compared with those of 62 pairs, mostly from liquid drops on ceramics or glass and then raised by 28% (the median by which the solid metals' calculated surface energies exceed their liquids' measured surface tensions), and were 0.76 J/m² too high on average, most of all on nitrides, SiC and diamond, and their differences were worse than predicting none (1.04 against 0.54 J/m²). The dipole is unchecked. Where two metals' barriers were calculated to differ by 0.65 eV or more, the measured difference was typically a third of that, so a ranking of metals is the calculation's, and may not hold in real contacts. The 25 electron barriers that were calculated at 0.6 eV or less, with 1.5 eV or more for holes, were 0.5 eV too low on average. About a fifth of the library was added after this comparison: most of its magnets, ordered alloys and semimetals, every crystal of over 24 atoms, and those with Pr, Nd or a noble gas. Eleven electron barriers with those metals, seven of them Cr's, were then 0.77 eV off, or 0.43 without Cr on BN, which was 2.2 eV too low. Three more were stopped unfinished.", "properties": {"electron barrier": {"bar": "missed, with an error in a change of substrate of 0.63 eV, against a bar of 0.40 and 1.31 for predicting no change", "least_change_taken_as_resolved": "0.65 eV"}, "hole barrier": {"bar": "missed, with an error in a change of substrate of 0.80 eV, against a bar of 0.40 and 1.71 for predicting no change", "least_change_taken_as_resolved": "0.8 eV"}}, "failed": {"a barrier's change between two metals on one substrate": "an error of 0.44 eV, against a bar of 0.40 and 0.38 for predicting no change", "work of separation": "an error in a change of 1.04 J/m², against a bar of 0.45 and 0.54 for predicting no change"}}, "known_limit": "Against measurements of liquid metals on crystals with a gap, this method's works of separation did worse than predicting no change. They are those of ideal, clean faces, and can be many times the measured ones, above all on diamond, SiC and nitrides.", "warnings": ["Nothing tests how far the two crystals would react in time, or whether this interface could be grown. Other faces, endings or oxygen contents can give very different values."], "substrate": {"formula": "SrMg2As2", "space_group": "P-3m1", "lattice_lengths_A": [4.402, 4.402, 7.389], "face": "(10-11)", "cells_in_the_ending": 1, "outer_planes_before_relaxing": "Mg, SrAs at 0.9 Å, As at 1.2 Å, Mg at 2.0 Å", "on_the_relaxed_bare_face": "each element's outermost atom lies at a depth of 0.0 Å for Mg, 0.4 Å for As and 0.7 Å for Sr", "hse06_gap_eV": 1.86, "r2scan_rvv10_gap_without_spin_orbit_coupling_eV": 1.7, "spin_orbit_coupling_included": true, "bare_ionisation_energy_eV": 4.02, "bare_electron_affinity_eV": 2.16}, "film": {"formula": "FePt", "space_group": "P4/mmm", "lattice_lengths_A": [2.727, 2.727, 3.709], "face": "(101)", "cells_in_the_ending": 1, "outer_planes_before_relaxing": "FePt, FePt at 2.2 Å", "on_the_relaxed_bare_face": "each element's outermost atom lies at a depth of 0.0 Å for Fe and 0.3 Å for Pt", "note": "The lattice lengths are the unstrained crystal's, and the bare levels the strained film's.", "bare_work_function_eV": 4.79}, "fit": "6 cells of FePt(101) on 2 of SrMg₂As₂(10-11), with [10-1] along [1-210], in 73.2 Å² and 132 atoms; the film is strained by +1.6% and −4.4% in the plane and +1.5% along its normal", "values": {"electron_barrier_eV": 0.7, "hole_barrier_eV": 1.16, "work_of_separation_J_per_m2": 1.27, "shortest_distance_across_A": 2.6, "interface_dipole_eV": 1.92}, "standard_errors": {}, "definitions": {"electron_barrier_eV": "The substrate's conduction edge less the Fermi level.", "hole_barrier_eV": "The Fermi level less the substrate's valence edge.", "work_of_separation_J_per_m2": "The energy to part the interface into two relaxed slabs, with the film still strained.", "shortest_distance_across_A": "The shortest distance between an atom of the substrate and one of the film.", "interface_dipole_eV": "How far joining raises the film's levels against the substrate's, from where a common vacuum level puts them."}, "search": ["the learned potential PET-MAD, with D3's dispersion, relaxed 32 placings, and has a work of separation of 1.30 J/m² for this one", "SrMg₂As₂ ends, before relaxing and in one cell of its face, in Mg, SrAs at 0.9 Å, As at 1.2 Å, Mg at 2.0 Å", "FePt ends, before relaxing and in one cell of its face, in FePt, FePt at 2.2 Å", "FePt's (101) is (111) on the fcc-like axes that are often used for it", "the potential has no spin, and was given Cr in place of Fe", "in the search, ferromagnetic FePt kept its bulk's structure throughout"], "other_endings": [], "bonding": "shortest distance across 2.60 Å (Fe–Mg, the film's atom first); contacts within 1.17 times their covalent radii and 0.7 Å of both atoms' shortest: Fe–Mg 4.1 per nm² at 2.60–3.18 Å, Pt–Mg 5.5 per nm² at 2.64–2.80 Å, Pt–As 2.7 per nm² at 2.65–2.83 Å, Fe–As 1.4 per nm² at 2.73 Å, Pt–Sr 2.7 per nm² at 3.05–3.13 Å, Fe–Sr 4.1 per nm² at 3.18–3.65 Å", "structure": {"cell_A": [[4.402, 0.0, 0.0], [0.0, 16.628, 0.0], [0.0, 0.0, 44.8]], "symbols": "Mg As Sr As Mg Mg As Sr As Mg Mg As Sr As Mg Mg As Sr As Mg Mg As Sr As Mg Mg As Sr As Mg Mg As Sr As Mg Mg As Sr As Mg Mg As Sr As Mg Mg As Sr As Mg Mg As Sr As Mg Mg As Sr As Mg Fe Pt Fe Pt Fe Pt Fe Pt Fe Pt Fe Pt Fe Pt Fe Pt Fe Pt Fe Pt Fe Pt Fe Pt Fe Pt Fe Pt Fe Pt Fe Pt Fe Pt Fe Pt Fe Pt Fe Pt Fe Pt Fe Pt Fe Pt Fe Pt Fe Pt Fe Pt Fe Pt Fe Pt Fe Pt Fe Pt Fe Pt Fe Pt Fe Pt Fe Pt Fe Pt Fe Pt", "substrate_atoms": 60, "positions_from_the_learned_potential_A": [[2.2, 4.29, 6.59], [4.4, 5.59, 7.0], [2.2, 7.93, 7.27], [2.2, 1.86, 7.5], [4.4, 3.1, 8.34], [4.4, 6.01, 9.65], [2.2, 7.33, 10.4], [2.2, 1.33, 10.67], [4.4, 3.62, 10.94], [2.2, 4.93, 11.66], [2.2, 7.78, 13.05], [2.2, 0.76, 13.81], [4.4, 3.07, 14.05], [2.2, 5.38, 14.29], [0.0, 6.68, 15.05], [2.2, 1.21, 16.44], [0.0, 2.51, 17.2], [2.2, 4.82, 17.44], [4.4, 7.12, 17.68], [0.0, 0.11, 18.44], [4.4, 2.96, 19.83], [2.21, 4.23, 20.57], [0.02, 6.58, 20.77], [4.36, 0.57, 21.1], [2.14, 1.85, 21.85], [2.15, 4.82, 23.1], [0.05, 6.03, 23.86], [4.24, 16.56, 24.21], [1.92, 2.23, 24.69], [4.14, 3.66, 24.84], [4.4, 12.61, 6.59], [2.2, 13.91, 7.0], [4.4, 16.25, 7.27], [4.4, 10.17, 7.5], [2.2, 11.42, 8.34], [2.2, 14.32, 9.65], [4.4, 15.64, 10.4], [4.4, 9.64, 10.67], [2.2, 11.94, 10.94], [0.0, 13.24, 11.66], [4.4, 16.09, 13.05], [0.0, 9.08, 13.81], [2.2, 11.38, 14.05], [4.4, 13.69, 14.29], [2.2, 14.99, 15.05], [4.4, 9.53, 16.44], [2.2, 10.83, 17.2], [4.4, 13.13, 17.44], [2.2, 15.44, 17.68], [2.2, 8.42, 18.44], [2.2, 11.28, 19.83], [4.4, 12.54, 20.59], [2.18, 14.9, 20.77], [2.25, 8.9, 21.12], [0.06, 10.17, 21.87], [0.05, 13.18, 23.11], [2.16, 14.36, 23.9], [2.36, 8.19, 24.21], [0.29, 10.5, 24.8], [2.47, 11.96, 24.83], [2.21, 14.57, 38.21], [0.01, 15.96, 38.21], [3.76, 14.57, 35.98], [1.56, 15.96, 35.98], [0.9, 14.57, 33.75], [3.1, 15.96, 33.75], [2.45, 14.57, 31.52], [0.24, 15.96, 31.52], [3.99, 14.57, 29.28], [1.79, 15.96, 29.28], [1.13, 14.57, 27.05], [3.33, 15.96, 27.05], [2.21, 0.71, 38.21], [0.01, 2.1, 38.21], [3.76, 0.71, 35.98], [1.56, 2.1, 35.98], [0.9, 0.71, 33.75], [3.1, 2.1, 33.75], [2.45, 0.71, 31.52], [0.24, 2.1, 31.52], [3.99, 0.71, 29.28], [1.79, 2.1, 29.28], [1.13, 0.71, 27.05], [3.33, 2.1, 27.05], [2.21, 3.49, 38.21], [0.01, 4.87, 38.21], [3.76, 3.49, 35.98], [1.56, 4.87, 35.98], [0.9, 3.49, 33.75], [3.1, 4.87, 33.75], [2.45, 3.49, 31.52], [0.24, 4.87, 31.52], [3.99, 3.49, 29.28], [1.79, 4.87, 29.28], [1.13, 3.49, 27.05], [3.33, 4.87, 27.05], [2.21, 6.26, 38.21], [0.01, 7.64, 38.21], [3.76, 6.26, 35.98], [1.56, 7.64, 35.98], [0.9, 6.26, 33.75], [3.1, 7.64, 33.75], [2.45, 6.26, 31.52], [0.24, 7.64, 31.52], [3.99, 6.26, 29.28], [1.79, 7.64, 29.28], [1.13, 6.26, 27.05], [3.33, 7.64, 27.05], [2.21, 9.03, 38.21], [0.01, 10.41, 38.21], [3.76, 9.03, 35.98], [1.56, 10.41, 35.98], [0.9, 9.03, 33.75], [3.1, 10.41, 33.75], [2.45, 9.03, 31.52], [0.24, 10.41, 31.52], [3.99, 9.03, 29.28], [1.79, 10.41, 29.28], [1.13, 9.03, 27.05], [3.33, 10.41, 27.05], [2.21, 11.8, 38.21], [0.01, 13.18, 38.21], [3.76, 11.8, 35.98], [1.56, 13.18, 35.98], [0.9, 11.8, 33.75], [3.1, 13.18, 33.75], [2.45, 11.8, 31.52], [0.24, 13.18, 31.52], [3.99, 11.8, 29.28], [1.79, 13.18, 29.28], [1.13, 11.8, 27.05], [3.33, 13.18, 27.05]], "relaxed_positions_A": [[2.2, 4.29, 6.59], [4.4, 5.59, 7.0], [2.2, 7.93, 7.27], [2.2, 1.86, 7.5], [4.4, 3.1, 8.34], [4.4, 6.01, 9.65], [2.2, 7.33, 10.4], [2.2, 1.33, 10.67], [4.4, 3.62, 10.94], [2.2, 4.93, 11.66], [2.2, 7.78, 13.05], [2.2, 0.76, 13.81], [4.4, 3.07, 14.05], [2.2, 5.38, 14.29], [0.0, 6.68, 15.05], [2.2, 1.21, 16.44], [0.0, 2.51, 17.2], [2.2, 4.82, 17.44], [4.4, 7.12, 17.68], [0.0, 0.11, 18.44], [4.4, 2.96, 19.83], [2.2, 4.28, 20.63], [-0.0, 6.56, 20.86], [4.41, 0.55, 21.03], [2.21, 1.84, 21.78], [2.21, 4.77, 23.3], [-0.0, 6.03, 24.22], [4.35, 16.6, 24.16], [2.21, 2.22, 24.41], [4.4, 3.47, 24.82], [4.4, 12.61, 6.59], [2.2, 13.91, 7.0], [4.4, 16.25, 7.27], [4.4, 10.17, 7.5], [2.2, 11.42, 8.34], [2.2, 14.32, 9.65], [4.4, 15.64, 10.4], [4.4, 9.64, 10.67], [2.2, 11.94, 10.94], [0.0, 13.24, 11.66], [4.4, 16.09, 13.05], [0.0, 9.08, 13.81], [2.2, 11.38, 14.05], [4.4, 13.69, 14.29], [2.2, 14.99, 15.05], [4.4, 9.53, 16.44], [2.2, 10.83, 17.2], [4.4, 13.13, 17.44], [2.2, 15.44, 17.68], [2.2, 8.42, 18.44], [2.2, 11.28, 19.83], [4.4, 12.56, 20.58], [2.19, 14.88, 20.82], [2.19, 8.85, 21.06], [-0.02, 10.15, 21.79], [-0.0, 13.1, 23.2], [2.14, 14.38, 23.98], [2.26, 8.34, 24.24], [0.1, 10.61, 24.39], [2.32, 11.94, 24.9], [2.37, 14.47, 38.16], [0.17, 15.86, 38.16], [3.91, 14.47, 35.92], [1.71, 15.86, 35.92], [1.05, 14.47, 33.69], [3.26, 15.86, 33.69], [2.61, 14.48, 31.53], [0.4, 15.86, 31.44], [4.28, 14.46, 29.18], [2.06, 15.84, 29.3], [1.45, 14.47, 26.62], [3.67, 15.82, 27.03], [2.37, 0.61, 38.16], [0.17, 2.0, 38.16], [3.91, 0.61, 35.92], [1.71, 2.0, 35.92], [1.05, 0.61, 33.69], [3.26, 2.0, 33.69], [2.62, 0.59, 31.5], [0.42, 2.0, 31.44], [4.28, 0.65, 29.13], [2.1, 2.0, 29.32], [1.39, 0.58, 27.16], [3.58, 1.97, 26.87], [2.37, 3.38, 38.16], [0.17, 4.77, 38.16], [3.91, 3.38, 35.92], [1.71, 4.77, 35.92], [1.05, 3.38, 33.69], [3.26, 4.77, 33.69], [2.64, 3.4, 31.49], [0.44, 4.77, 31.44], [4.28, 3.39, 29.11], [2.09, 4.78, 29.28], [1.4, 3.38, 27.2], [3.6, 4.81, 26.96], [2.37, 6.16, 38.16], [0.17, 7.54, 38.16], [3.91, 6.16, 35.92], [1.71, 7.54, 35.92], [1.05, 6.16, 33.69], [3.26, 7.54, 33.69], [2.66, 6.16, 31.49], [0.45, 7.54, 31.46], [4.3, 6.16, 29.16], [2.08, 7.53, 29.29], [1.35, 6.18, 27.04], [3.58, 7.55, 26.96], [2.37, 8.93, 38.16], [0.17, 10.31, 38.16], [3.91, 8.93, 35.92], [1.71, 10.31, 35.92], [1.05, 8.93, 33.69], [3.26, 10.31, 33.69], [2.65, 8.91, 31.49], [0.44, 10.31, 31.45], [4.27, 8.92, 29.16], [2.1, 10.31, 29.29], [1.32, 8.95, 27.21], [3.53, 10.32, 26.84], [2.37, 11.7, 38.16], [0.17, 13.08, 38.16], [3.91, 11.7, 35.92], [1.71, 13.08, 35.92], [1.05, 11.7, 33.69], [3.26, 13.08, 33.69], [2.63, 11.71, 31.5], [0.41, 13.09, 31.46], [4.25, 11.69, 29.21], [2.06, 13.1, 29.31], [1.3, 11.69, 27.27], [3.62, 13.1, 27.03]], "largest_force_eV_per_A": 0.068}, "run_times": ["structure search with the learned potential PET-MAD and D3 (132 atoms): 159 s on 16 vCPUs (AMD EPYC).", "r²SCAN+rVV10 potentials and edges of a bulk crystal in our DFT code (5 atoms): 5 s on 16 vCPUs (AMD EPYC).", "HSE06 band edges of a bulk crystal in our DFT code (5 atoms): 12 s on 16 vCPUs (AMD EPYC).", "r²SCAN+rVV10 relaxation of a slab in our DFT code, 6 runs (60 to 132 atoms): 38 to 4,041 s each on 16 vCPUs (AMD EPYC).", "r²SCAN+rVV10 single point of a slab in our DFT code (132 atoms): 803 s on 60 vCPUs (Intel Xeon).", "r²SCAN+rVV10 single point of a slab in our DFT code, 2 runs (60 to 72 atoms): 65 to 188 s each on 16 vCPUs (AMD EPYC)."]}